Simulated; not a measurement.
{"formula": "YTaO2(TeO3)2", "space_group": "Cmce", "property": "orbital make-up of the electronic states", "method": {"name": "r²SCAN, with Löwdin's projections of the states", "program": "our DFT code", "known_error": "In our tests on 61 crystals, our DFT code and VASP agreed within 0.05 eV on a centre and 1 point on a share nine times in ten, but another choice of orbitals often changes a share by 10 to 60% of itself, and typically moves a centre by 0.1 eV, or by 0.3 for an early metal's d and 0.7 for a metal's p."}, "notes": ["Our DFT code projects the states on free atoms' orbitals, made orthogonal by Löwdin's method, and our own script averages over energy, so counts and shares are approximate.", "A shell's centre is the mean energy of the middle 80% of its filled states, over all its element's atoms, and its marks are the means around their 10% and 90% points. Its count includes its share of the bonds, so a formally empty shell has one too.", "What a shell has below the lowest energy that is counted, as in the 2s bands of N, O and F, is left out, so its count can be short.", "Energies are from the valence-band top, and states are counted down to −12 eV, or −17 for Te 5s. A shell may have gaps between its marks, so its centre is a mean and needn't be a level. Weight in a distant band can pull a mark far out, and the centre too.", "The shares of the highest filled and the lowest empty state are means over any states that are degenerate with them. Those within 0.3 eV can differ, since a flatter band nearby can outweigh that state.", "The rest of the states lies in shells that aren't named, such as most elements' outer s, or in no orbital, as between the atoms. Most metals' empty p shells aren't projected on, so their neighbours' counts and shares take in part of that weight.", "The d shell of Y is wide enough to take in part of the neighbours' states, so its weight in the filled states can be too high.", "These states are calculated without spin–orbit coupling, which would split Ta 5d and Te 5p.", "The remaining notes are on the crystal's structure and ground state.", "In a wide-gap oxide of Ti, V, Nb, Ta, Mo or W, the gap in r²SCAN is typically 0 to 15% below the measured edge of absorption, by our tests."], "structure": {"cell": {"a": 7.633, "b": 7.928, "c": 21.982}, "sites": [["Y", "8d", 0.2474, 0, 0], ["Ta", "8e", 0.25, 0.0085, 0.25], ["Te", "8f", 0, 0.1781, 0.131], ["Te", "8f", 0, 0.1912, 0.3935], ["O", "8e", 0.25, 0.275, 0.25], ["O", "8f", 0, 0.0185, 0.5645], ["O", "8f", 0, 0.0245, 0.2708], ["O", "8f", 0, 0.0706, 0.0558], ["O", "16g", 0.1852, 0.0375, 0.1607], ["O", "16g", 0.1898, 0.2433, 0.9431]], "relaxed_in": "r²SCAN", "starting_structure": "a guess, made by putting other elements into another crystal's structure, and relaxing or resizing it with learned potentials"}, "values": {"filled_shells": {"Y 4d": {"electrons_per_atom": 1.1, "centre_eV": -3.68, "lower_mark_eV": -6.1, "upper_mark_eV": -1.7}, "Ta 5d": {"electrons_per_atom": 2.3, "centre_eV": -3.99, "lower_mark_eV": -5.9, "upper_mark_eV": -2.0}, "Te 5s": {"electrons_per_atom": 1.4, "centre_eV": -8.51, "lower_mark_eV": -10.4, "upper_mark_eV": -1.5}, "Te 5p": {"electrons_per_atom": 1.9, "centre_eV": -4.71, "lower_mark_eV": -6.1, "upper_mark_eV": -1.8}, "O 2p": {"electrons_per_atom": 4.9, "centre_eV": -2.97, "lower_mark_eV": -5.7, "upper_mark_eV": -1.2}}, "shares_within_0.3_eV_of_the_valence_band_top_percent": {"O 2p": 98, "the rest": 1}, "shares_within_0.3_eV_of_the_conduction_band_bottom_percent": {"Ta 5d": 40, "Te 5p": 33, "O 2p": 14, "Y 4d": 3, "the rest": 10}, "shares_of_the_highest_filled_state_percent": {"O 2p": 98, "Ta 5d": 1}, "shares_of_the_lowest_empty_state_percent": {"Te 5p": 44, "Ta 5d": 24, "O 2p": 14, "Y 4d": 4, "the rest": 14}}, "ground_state": {"method": "r²SCAN", "program": "our DFT code", "energy_above_hull_meV_per_atom": 0, "magnetic_order": "none"}, "run_times": {"this_property": ["Our DFT code, r²SCAN single point with density of states (48 atoms, 75 k-points, 300-point k-mesh for the density of states): 2.4 min on 16 vCPUs (AMD EPYC)."]}}